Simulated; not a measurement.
{"subject": "Diffusion of the N vacancy along the Σ5 (310)[001] symmetric tilt boundary of TiN (rock salt)", "series": ["Vacancies, alone or with a guest, diffusing along the Σ5 (310)[001] symmetric tilt boundary of TiN (rock salt), in which the moving element changes", "Diffusion of the N vacancy along grain boundaries of TiN (rock salt), in which the boundary changes"], "method": "Plane-wave PAW r²SCAN, at a cutoff of 510 eV, with no spin–orbit coupling, zero-point energy, tunnelling or entropy. The periodic cell has 152 sites and one defect, 7.9 Å from its images. Its size is fixed, as are the atoms at its second boundary, 13.4 Å away. The perfect crystal's cell has 128 sites, and meshes that are about as dense. A learned potential proposed the defect's forms and the hops between them, some of several atoms at once, within about 4.5 Å of the boundary. An optimiser of ours then relaxed on r²SCAN's forces the forms that might be lowest, and the forms and saddles of the lowest routes, aiming at 0.03 eV/Å, on 6 k-points and with a Gaussian smearing of 0.25 eV. Those runs had no spin. For some lesser hop it found only a path that stays under the route's top, and no saddle. Hops in which atoms pass from site to site in a ring round the cell were left out. Each relaxed hop was traced from end to end, in steps that move no atom by more than about 1 Å, so a short one may have no points but its ends and its top. No frequencies were calculated. Each energy is a single point on 36 k-points, with a search for lower electronic states, extrapolated from a smearing of 0.15 eV. There the program solves a few k-points and interpolates to the rest, and the search's trials take a coarser mesh. The other methods are such single points on r²SCAN's deciding structures, on 36 k-points, scaled to their own volume of TiN: PBEsol (480 eV, lengths × 0.9931) and RPBE (480 eV, lengths × 1.01). Lengths, charges and moments are r²SCAN's. A route is a chain of hops that carries the defect on without end, at least partly along the named direction, and its migration barrier is its highest point over that defect's lowest form. Of the host's atoms only N was sent from site to site, so forms and routes with antisites weren't sought, though any that turned up count. They could raise or lower the barrier. The clean boundary has the crystal's composition, and a strongly bound defect may mean that a real one doesn't. Each migration barrier counts from the lowest state in its own cell, so where the boundary binds the mover it can have a higher one than the crystal and still carry more.", "known_errors": "In random cases without a gap, a second search, twice as hard and on another potential, changed the easiest direction's value by 0.03 eV on average (2% of the mean value), and by over 0.1 eV in 4 of 32, and the other direction's by 0.02 eV on average (1% of the mean value), and by over 0.1 eV in 3 of 32. In tests, mostly of metals' grain boundaries, a new search in a cell of about twice the area changed the easiest direction's value by 0.15 eV on average (8% of the mean value), and by over 0.1 eV in 7 of 12, and the other direction's by 0.13 eV on average (6% of the mean value), and by over 0.1 eV in 3 of 11. One ordered boundary or interface at 0 K isn't a real one, which is more disordered and has many routes.", "lab_check": "Too few measurements could be compared to pass or fail our migration barriers in conducting compounds. The mean error of r²SCAN was 1.56 eV for 3 loosely measured activation energies of guests in films of TiN (205% of their size, with all of ours too high). Such measurements disagree widely, and a film may have open gaps between its grains.", "clean_boundary": {"method": "r²SCAN", "crystal": "rock salt", "sigma": 5, "disorientation_deg": 36.87, "energy_J_m2": 1.994, "excess_volume_A": 0.64, "work_of_separation_J_m2": 2.0, "roomiest_hole_radius_A": 2.1, "roomiest_hole_radius_in_the_bulk_A": 1.83, "repeat_in_coincidence_cells": 1, "found_by": "A search of 609 trials on interatomic potentials, ranked by the learned PET-MAD, varied the grains' slide, the boundary's number of atoms and its repeat, at the crystal's composition. r²SCAN relaxed the lowest candidates, and this is the lowest of those that ended soundly, or the simplest that ties with it. Another form lies within 3% of its energy."}, "in_the_perfect_crystal": [{"defect": "the N vacancy", "searched": {"PET-MAD": {"starts": 5, "forms": 3, "paths": 4}, "r²SCAN": {"forms": 2, "paths": 1}}, "forms": [{"form": "A", "emptiest_N_site_before_it_was_emptied": {"neighbours_A": {"Ti": [2.12, 2.12, 2.12, 2.12, 2.12, 2.12]}, "next_atom_beyond_those_A": 2.99, "Voronoi_volume_A3": 9.5}, "nearest_atom_to_that_site_now_A": 2.19, "over_the_lowest_form_eV": {"r²SCAN": 0.0}}, {"form": "B", "emptiest_N_site_before_it_was_emptied": {"neighbours_A": {"Ti": [2.12, 2.12, 2.12, 2.12, 2.12, 2.12]}, "next_atom_beyond_those_A": 2.99, "Voronoi_volume_A3": 9.5}, "nearest_atom_to_that_site_now_A": 2.13, "over_the_lowest_form_eV": {"r²SCAN": 7.37}}], "main_hops": [{"hop": 1, "between_forms": ["A", "A"], "atoms_that_move_A": [["N", 2.97]], "N_at_the_top": {"neighbours_A": {"Ti": [1.82, 1.82, 2.07, 2.1]}, "next_atom_beyond_those_A": 2.39, "Voronoi_volume_A3": 10.5, "Bader_charge_e": -1.61}, "top_over_its_two_ends_eV": {"r²SCAN": [3.78, 3.78]}, "top_over_the_lowest_form_eV": {"r²SCAN": 3.78}}], "lowest_route_in_any_direction": {"hops_in_a_repeat": 1, "repeat_A": 3.0, "highest_hop": 1, "migration_barrier_eV": {"r²SCAN": 3.78, "PBEsol": 3.71, "RPBE": 3.33}}}], "at_the_boundary": [{"defect": "the N vacancy", "searched": {"PET-MAD": {"starts": 30, "forms": 8, "paths": 74}, "r²SCAN": {"forms": 8, "paths": 2, "further_tops_looked_at": 4}}, "forms": [{"form": "A", "emptiest_N_site_before_it_was_emptied": {"height_A": 2.11, "neighbours_A": {"Ti": [2.05, 2.06, 2.06, 2.12, 2.12]}, "next_atom_beyond_those_A": 2.83, "Voronoi_volume_A3": 10.8}, "nearest_atom_to_that_site_now_A": 2.06, "over_the_lowest_form_eV": {"r²SCAN": 0.0}}, {"form": "B", "emptiest_N_site_before_it_was_emptied": {"height_A": 3.29, "neighbours_A": {"Ti": [2.12, 2.12, 2.12, 2.14, 2.18, 2.4]}, "next_atom_beyond_those_A": 2.91, "Voronoi_volume_A3": 10.2}, "nearest_atom_to_that_site_now_A": 2.2, "over_the_lowest_form_eV": {"r²SCAN": 0.15}}, {"form": "C", "emptiest_N_site_before_it_was_emptied": {"height_A": 0.65, "neighbours_A": {"Ti": [2.05, 2.06, 2.12, 2.12, 2.24]}, "next_atom_beyond_those_A": 2.83, "Voronoi_volume_A3": 11.2}, "nearest_atom_to_that_site_now_A": 2.15, "over_the_lowest_form_eV": {"r²SCAN": 0.23}}, {"form": "D", "emptiest_N_site_before_it_was_emptied": {"height_A": 4.65, "neighbours_A": {"Ti": [2.1, 2.12, 2.12, 2.13, 2.13, 2.18]}, "next_atom_beyond_those_A": 2.88, "Voronoi_volume_A3": 9.6}, "nearest_atom_to_that_site_now_A": 2.17, "over_the_lowest_form_eV": {"r²SCAN": 0.32}}, {"form": "E", "emptiest_N_site_before_it_was_emptied": {"height_A": 1.18, "neighbours_A": {"Ti": [2.08, 2.09, 2.12, 2.12, 2.25, 2.29]}, "next_atom_beyond_those_A": 2.99, "Voronoi_volume_A3": 10.3}, "nearest_atom_to_that_site_now_A": 2.14, "over_the_lowest_form_eV": {"r²SCAN": 0.58}}, {"form": "F", "emptiest_N_site_before_it_was_emptied": {"height_A": 4.02, "neighbours_A": {"Ti": [1.97, 2.07, 2.12, 2.12, 2.13, 2.14]}, "next_atom_beyond_those_A": 2.93, "Voronoi_volume_A3": 9.2}, "nearest_atom_to_that_site_now_A": 2.03, "over_the_lowest_form_eV": {"r²SCAN": 0.74}}, {"form": "G", "emptiest_N_site_before_it_was_emptied": {"height_A": 2.58, "neighbours_A": {"Ti": [2.04, 2.1, 2.12, 2.12, 2.12, 2.15]}, "next_atom_beyond_those_A": 2.95, "Voronoi_volume_A3": 9.4}, "nearest_atom_to_that_site_now_A": 2.14, "over_the_lowest_form_eV": {"r²SCAN": 0.85}}, {"form": "H", "emptiest_N_site_before_it_was_emptied": {"height_A": 2.58, "neighbours_A": {"Ti": [2.04, 2.1, 2.12, 2.12, 2.12, 2.15]}, "next_atom_beyond_those_A": 2.95, "Voronoi_volume_A3": 9.4}, "nearest_atom_to_that_site_now_A": 2.07, "host_atoms_well_off_their_sites": 1, "over_the_lowest_form_eV": {"r²SCAN": 2.51}}], "main_hops": [{"hop": 1, "between_forms": ["A", "C"], "atoms_that_move_A": [["N", 3.08]], "N_at_the_top": {"height_A": 1.18, "neighbours_A": {"Ti": [1.97, 1.99, 2.06]}, "next_atom_beyond_those_A": 2.58, "Voronoi_volume_A3": 11.9, "Bader_charge_e": -1.7}, "top_over_its_two_ends_eV": {"r²SCAN": [2.51, 2.28]}, "top_over_the_lowest_form_eV": {"r²SCAN": 2.51}}, {"hop": 2, "between_forms": ["E", "C"], "atoms_that_move_A": [["N", 3.04]], "N_at_the_top": {"height_A": 0.16, "neighbours_A": {"Ti": [1.82, 1.89]}, "next_atom_beyond_those_A": 2.31, "Voronoi_volume_A3": 14.8, "Bader_charge_e": -1.59}, "top_over_its_two_ends_eV": {"r²SCAN": [1.98, 2.33]}, "top_over_the_lowest_form_eV": {"r²SCAN": 2.56}}], "lowest_route_along_[001]": {"hops_in_a_repeat": 2, "repeat_A": {"[001]": 4.23, "[1-30]": 0.0}, "highest_hop": 2, "migration_barrier_eV": {"r²SCAN": 2.56, "PBEsol": 2.55, "RPBE": 2.14}}, "lowest_route_along_[1-30]": {"hops_in_a_repeat": 4, "repeat_A": {"[001]": 0.0, "[1-30]": 6.69}, "highest_hop": 1, "migration_barrier_eV": {"r²SCAN": 2.51, "PBEsol": 2.41, "RPBE": 2.26}}}], "result": {"in the perfect crystal": {"migration_barrier_eV": {"r²SCAN": 3.78, "PBEsol": 3.71, "RPBE": 3.33}}, "along [001]": {"migration_barrier_eV": {"r²SCAN": 2.56, "PBEsol": 2.55, "RPBE": 2.14}}, "along [1-30]": {"migration_barrier_eV": {"r²SCAN": 2.51, "PBEsol": 2.41, "RPBE": 2.26}}, "segregation_energy_eV_negative_if_bound": {"r²SCAN": -0.36, "PBEsol": -0.37, "RPBE": -0.3}, "easiest_top_over_the_lowest_state_in_the_perfect_crystal_eV": {"r²SCAN": 2.15, "PBEsol": 2.04, "RPBE": 1.84}, "easiest_direction_less_the_perfect_crystal_eV": {"r²SCAN": -1.27, "PBEsol": -1.3, "RPBE": -1.19}, "agreement": "The methods agree on the sign. In r²SCAN, PBEsol and RPBE the migration barrier is lower along the boundary. They span 0.11 eV, or 8% of the largest.", "with_the_segregation_energy_counted": {"about": "That difference plus the segregation energy is the change in the activation energy of the flux that this defect carries, while it's dilute and in equilibrium with the perfect crystal. A strongly bound one soon fills its sites, and then gains less. Another defect may carry more.", "easiest_direction_less_the_perfect_crystal_eV": {"r²SCAN": -1.63, "PBEsol": -1.67, "RPBE": -1.48}, "agreement": "The methods agree on the sign. In r²SCAN, PBEsol and RPBE that flux has a lower activation energy along the boundary. They span 0.19 eV, or 11% of the largest."}, "log10_rates": {"about": "The common logarithm of (kT/h) exp(−E/kT), per second, with that migration barrier as E. The prefactor is assumed, and entropies and correlation are left out, so it may be off by a few powers of ten. It's for a defect that is already there.", "at_100_C": {"easiest direction": {"r²SCAN": -21.0, "PBEsol": -19.7, "RPBE": -16.0, "spread": 5.0}, "perfect crystal": {"r²SCAN": -38.2, "PBEsol": -37.2, "RPBE": -32.1, "spread": 6.1}}, "at_400_C": {"easiest direction": {"r²SCAN": -5.6, "PBEsol": -4.9, "RPBE": -2.9, "spread": 2.7}, "perfect crystal": {"r²SCAN": -15.2, "PBEsol": -14.6, "RPBE": -11.8, "spread": 3.4}}}}, "structures": {"of": "the N vacancy, at the boundary, relaxed in r²SCAN", "cell_A": [[4.2322, 6.6917, 0.0], [-4.2322, 6.6917, 0.0], [0.0, 0.0, 26.7021]], "boundary_at_z_A": 13.35, "symbols": "Ti Ti Ti Ti Ti Ti Ti Ti N N N N N N N N Ti Ti Ti Ti Ti Ti Ti Ti Ti Ti Ti Ti Ti Ti Ti Ti Ti Ti Ti Ti Ti Ti Ti Ti Ti Ti Ti Ti Ti Ti Ti Ti Ti Ti Ti Ti Ti Ti Ti Ti Ti Ti Ti Ti Ti Ti Ti Ti Ti Ti Ti Ti Ti Ti Ti Ti Ti Ti Ti Ti Ti Ti Ti Ti Ti Ti Ti Ti N N N N N N N N N N N N N N N N N N N N N N N N N N N N N N N N N N N N N N N N N N N N N N N N N N N N N N N N N N N N N N N N N N N", "lowest_form_A": [[0.0, 6.26, 0.69], [2.12, 4.11, 1.06], [2.12, 0.76, 25.64], [0.0, 2.92, 26.01], [0.0, 12.96, 0.69], [2.12, 10.8, 1.06], [2.12, 7.46, 25.64], [0.0, 9.61, 26.01], [2.12, 6.31, 0.65], [0.0, 4.24, 1.18], [0.0, 0.9, 25.52], [2.12, 2.97, 26.06], [2.12, 13.0, 0.65], [0.0, 10.93, 1.18], [0.0, 7.59, 25.52], [2.12, 9.66, 26.06], [0.0, 2.39, 2.16], [2.12, 0.35, 2.58], [-0.0, 5.02, 3.3], [2.12, 3.04, 4.06], [0.0, 0.96, 4.64], [2.12, 5.71, 5.35], [-0.0, 3.67, 6.0], [2.12, 1.67, 6.7], [0.0, 6.37, 7.37], [2.12, 4.32, 8.0], [0.02, 2.38, 8.73], [2.12, 0.3, 9.29], [-0.01, 5.01, 10.08], [2.12, 3.1, 10.74], [-0.16, 0.96, 11.2], [2.12, 5.87, 12.35], [0.02, 3.73, 12.66], [0.03, 0.46, 14.0], [2.12, 2.57, 14.38], [0.0, 4.31, 15.5], [2.12, 6.36, 15.9], [0.0, 1.67, 16.63], [2.12, 3.66, 17.4], [-0.0, 5.74, 17.98], [2.12, 0.99, 18.7], [0.0, 3.02, 19.33], [2.12, 5.02, 20.02], [0.0, 0.33, 20.7], [2.12, 2.36, 21.34], [0.0, 4.31, 22.06], [2.12, 6.38, 22.64], [0.0, 1.68, 23.41], [2.12, 3.69, 24.12], [0.0, 5.74, 24.54], [-0.0, 9.08, 2.16], [2.12, 7.03, 2.58], [0.0, 11.71, 3.3], [2.12, 9.72, 4.06], [-0.0, 7.65, 4.64], [2.12, 12.4, 5.36], [0.0, 10.36, 6.0], [2.12, 8.36, 6.68], [-0.0, 13.06, 7.37], [2.12, 11.03, 8.0], [-0.02, 9.07, 8.73], [2.12, 6.99, 9.26], [0.02, 11.71, 10.08], [2.12, 9.75, 10.75], [0.16, 7.65, 11.2], [2.12, 12.48, 12.31], [-0.02, 10.42, 12.66], [-0.03, 7.15, 14.0], [2.12, 9.26, 14.41], [-0.0, 11.0, 15.5], [2.12, 13.04, 15.92], [-0.0, 8.37, 16.63], [2.12, 10.35, 17.4], [0.0, 12.43, 17.98], [2.12, 7.68, 18.7], [0.0, 9.72, 19.33], [2.12, 11.71, 20.02], [0.0, 7.02, 20.7], [2.12, 9.05, 21.34], [0.0, 11.0, 22.06], [2.12, 13.08, 22.64], [0.0, 8.37, 23.41], [2.12, 10.38, 24.12], [0.0, 12.43, 24.54], [2.12, 2.35, 2.12], [0.0, 0.33, 2.58], [2.12, 5.01, 3.29], [0.0, 3.02, 4.03], [2.12, 1.0, 4.66], [0.0, 5.67, 5.33], [2.12, 3.69, 6.03], [-0.0, 1.67, 6.68], [2.12, 6.34, 7.32], [-0.0, 4.36, 8.04], [2.12, 2.34, 8.71], [0.0, 0.32, 9.34], [2.12, 5.01, 10.05], [0.01, 2.99, 10.77], [-0.01, 5.8, 12.17], [2.12, 3.74, 12.7], [2.12, 0.38, 13.96], [0.0, 2.46, 14.54], [2.12, 4.34, 15.45], [0.0, 6.37, 15.91], [2.12, 1.68, 16.63], [0.0, 3.68, 17.37], [2.12, 5.7, 18.0], [0.0, 1.02, 18.66], [2.12, 3.0, 19.37], [0.0, 5.02, 20.02], [2.12, 0.35, 20.67], [0.0, 2.33, 21.37], [2.12, 4.34, 22.04], [0.0, 6.36, 22.67], [2.12, 1.67, 23.41], [0.0, 3.68, 24.12], [2.12, 5.7, 24.59], [2.12, 9.05, 2.12], [-0.0, 7.02, 2.58], [2.12, 11.71, 3.3], [0.0, 9.71, 4.03], [2.12, 7.69, 4.66], [0.0, 12.37, 5.33], [2.12, 10.38, 6.04], [0.0, 8.37, 6.68], [2.12, 13.04, 7.35], [0.0, 11.05, 8.04], [2.12, 9.04, 8.69], [-0.0, 7.02, 9.34], [2.12, 11.74, 10.09], [-0.01, 9.68, 10.77], [2.12, 7.66, 11.24], [0.01, 12.49, 12.17], [2.12, 10.43, 12.71], [2.12, 7.08, 13.99], [-0.0, 9.15, 14.54], [2.12, 11.03, 15.45], [0.0, 13.06, 15.91], [2.12, 8.38, 16.62], [0.0, 10.37, 17.37], [2.12, 12.4, 18.0], [0.0, 7.71, 18.66], [2.12, 9.7, 19.37], [0.0, 11.71, 20.02], [2.12, 7.04, 20.67], [0.0, 9.02, 21.37], [2.12, 11.03, 22.04], [0.0, 13.06, 22.67], [2.12, 8.36, 23.41], [0.0, 10.37, 24.12], [2.12, 12.39, 24.59]], "top_of_the_easiest_route_A": [[0.0, 6.26, 0.69], [2.12, 4.11, 1.06], [2.12, 0.76, 25.64], [0.0, 2.92, 26.01], [0.0, 12.96, 0.69], [2.12, 10.8, 1.06], [2.12, 7.46, 25.64], [0.0, 9.61, 26.01], [2.12, 6.31, 0.65], [0.0, 4.24, 1.18], [0.0, 0.9, 25.52], [2.12, 2.97, 26.06], [2.12, 13.0, 0.65], [0.0, 10.93, 1.18], [0.0, 7.59, 25.52], [2.12, 9.66, 26.06], [-0.0, 2.42, 2.17], [2.11, 0.37, 2.57], [0.0, 5.07, 3.32], [2.12, 3.09, 4.07], [-0.0, 1.02, 4.65], [2.11, 5.78, 5.37], [-0.0, 3.75, 5.99], [2.11, 1.78, 6.71], [-0.0, 6.47, 7.38], [2.1, 4.44, 8.03], [-0.0, 2.5, 8.74], [2.11, 0.4, 9.26], [-0.01, 5.19, 10.1], [2.1, 3.16, 10.72], [-0.02, 1.14, 11.24], [2.12, 6.05, 12.18], [-0.13, 3.86, 12.63], [-0.02, 0.23, 14.06], [2.1, 2.31, 14.04], [0.09, 4.16, 15.45], [2.12, 6.25, 15.94], [0.02, 1.55, 16.63], [2.12, 3.51, 17.37], [0.01, 5.61, 17.97], [2.12, 0.88, 18.71], [0.01, 2.92, 19.34], [2.12, 4.93, 20.01], [0.0, 0.25, 20.7], [2.12, 2.29, 21.34], [0.0, 4.25, 22.06], [2.12, 6.33, 22.64], [-0.0, 1.63, 23.41], [2.12, 3.66, 24.12], [0.0, 5.71, 24.55], [-0.0, 9.11, 2.17], [2.12, 7.06, 2.58], [-0.0, 11.76, 3.32], [2.11, 9.78, 4.07], [-0.0, 7.72, 4.65], [2.12, 12.47, 5.38], [-0.0, 10.44, 6.0], [2.11, 8.47, 6.69], [-0.0, 13.16, 7.38], [2.12, 11.14, 8.01], [-0.02, 9.19, 8.77], [2.13, 7.11, 9.32], [0.0, 11.86, 10.11], [2.1, 9.84, 10.69], [0.08, 7.81, 11.24], [2.12, 12.68, 12.22], [0.2, 10.62, 12.68], [0.04, 6.92, 14.05], [2.12, 9.18, 14.42], [-0.08, 10.87, 15.44], [2.12, 12.9, 15.95], [-0.01, 8.24, 16.63], [2.11, 10.22, 17.36], [-0.0, 12.31, 17.97], [2.12, 7.59, 18.7], [-0.01, 9.61, 19.34], [2.12, 11.62, 20.02], [0.0, 6.94, 20.7], [2.12, 8.98, 21.34], [0.0, 10.94, 22.06], [2.12, 13.02, 22.65], [0.0, 8.32, 23.41], [2.12, 10.36, 24.12], [0.0, 12.4, 24.55], [2.12, 2.38, 2.13], [0.0, 0.36, 2.58], [2.11, 5.06, 3.31], [-0.0, 3.07, 4.04], [2.11, 1.06, 4.68], [-0.0, 5.75, 5.34], [2.11, 3.78, 6.05], [-0.0, 1.76, 6.69], [2.12, 6.45, 7.34], [-0.01, 4.47, 8.04], [2.11, 2.46, 8.74], [0.01, 0.46, 9.35], [2.12, 5.16, 10.08], [-0.05, 3.2, 10.71], [0.01, 5.9, 12.15], [1.67, 1.88, 12.17], [2.13, 0.18, 14.06], [0.0, 2.31, 14.49], [2.12, 4.18, 15.4], [0.01, 6.22, 15.95], [2.12, 1.54, 16.67], [0.01, 3.56, 17.35], [2.12, 5.59, 17.99], [0.0, 0.91, 18.67], [2.12, 2.91, 19.36], [0.0, 4.93, 20.02], [2.12, 0.26, 20.68], [0.0, 2.26, 21.37], [2.12, 4.28, 22.04], [0.0, 6.31, 22.68], [2.12, 1.63, 23.42], [0.0, 3.64, 24.11], [2.12, 5.67, 24.6], [2.12, 9.08, 2.13], [-0.0, 7.06, 2.58], [2.11, 11.76, 3.32], [-0.0, 9.76, 4.04], [2.11, 7.75, 4.67], [-0.0, 12.44, 5.34], [2.11, 10.47, 6.04], [-0.0, 8.46, 6.7], [2.11, 13.15, 7.35], [-0.0, 11.16, 8.05], [2.1, 9.15, 8.69], [-0.0, 7.15, 9.36], [2.11, 11.85, 10.06], [-0.03, 9.84, 10.82], [2.11, 7.83, 11.28], [0.01, 12.6, 12.15], [2.14, 10.54, 12.73], [2.12, 6.97, 14.01], [-0.01, 9.01, 14.39], [2.12, 10.89, 15.47], [-0.0, 12.91, 15.95], [2.12, 8.26, 16.61], [-0.0, 10.25, 17.35], [2.12, 12.27, 18.01], [0.0, 7.6, 18.66], [2.12, 9.6, 19.36], [0.0, 11.62, 20.02], [2.12, 6.96, 20.67], [0.0, 8.95, 21.37], [2.12, 10.97, 22.04], [0.0, 13.0, 22.68], [2.12, 8.32, 23.42], [0.0, 10.34, 24.11], [2.12, 12.36, 24.6]]}, "run_times": ["search for forms and paths on the learned potential PET-MAD (151 atoms): 840 s on 16 vCPUs (AMD EPYC).", "r²SCAN relaxations of forms, paths and saddles in the DFT code, 12 runs (127 to 151 atoms): 561 to 11,559 s each on 8 vCPUs (AMD EPYC, Intel Xeon).", "search for forms and paths on the learned potential PET-MAD, 6 runs (127 to 151 atoms): 2 to 400 s each on 8 vCPUs (AMD EPYC, Intel Xeon).", "r²SCAN single point, with a search for lower electronic states, in the DFT code, 12 runs (128 to 152 atoms): 316 to 2,757 s each on 16 vCPUs (AMD EPYC, AMD EPYC 9755, Intel Xeon).", "PBEsol stresses of the perfect crystal, for its lattice, in the DFT code (2 atoms): 5 s on 16 vCPUs (AMD EPYC).", "PBEsol single point, with a search for lower electronic states, in the DFT code, 5 runs (128 to 152 atoms): 151 to 1,074 s each on 16 vCPUs (AMD EPYC, Intel Xeon, Intel Xeon 6975P-C, Intel Xeon Platinum 8375C).", "RPBE stresses of the perfect crystal, for its lattice, in the DFT code (2 atoms): 5 s on 16 vCPUs (AMD EPYC).", "RPBE single point, with a search for lower electronic states, in the DFT code, 5 runs (128 to 152 atoms): 141 to 771 s each on 16 vCPUs (AMD EPYC, Intel Xeon 6975P-C).", "r²SCAN single point, with a search for lower electronic states, in the DFT code, 3 runs (127 atoms): 32 to 43 s each on one H100.", "PBEsol single point, with a search for lower electronic states, in the DFT code, 2 runs (127 atoms): 24 to 27 s each on one H100.", "RPBE single point, with a search for lower electronic states, in the DFT code, 2 runs (127 atoms): 19 to 21 s each on one H100."]}